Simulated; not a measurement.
{"material": "Fm-3m Ca(110) on P6₃mc GaN(11-20)", "family": "metals on semiconductors and insulators", "design": {"substrate": "GaN", "film": "Ca", "fit": 1}, "method": "One abrupt interface between two stoichiometric slabs in vacuum, at 0 K, with the film strained to the substrate. Each crystal was relaxed beforehand in r²SCAN+rVV10 in VASP. The learned potential PET-MAD ranked its faces and endings, and with D3 chose the arrangement, and but for a ferromagnet set the film's thinning and inner displacements and each slab's far face, which DFT holds as they are. r²SCAN+rVV10 in our DFT code (PAW, 480 eV, dipole correction) relaxed up to 6 Å on each side of the interface, and the same atoms of each slab alone, for up to three pairs of endings. The values are those of the pair with the highest work of separation less what its two cuts cost in the potential. Band edges are those of the unstrained bulk crystals in HSE06, plus any spin–orbit shift from r²SCAN in VASP, lined up by the atoms' potentials in each slab's middle, and followed to the interface along any field there.", "check_against_measurements": {"summary": "The barriers were compared with published measurements on 249 pairs, whatever face was measured and with a pair's two barriers related by its measured gap, and were 0.45 eV off for electrons and 0.53 for holes (root mean square), with the largest misses on wide gaps. Their differences between two substrates under one metal beat predicting none, though for electrons only narrowly without the gaps of over 5 eV, but those between two metals on one substrate didn't: they were 0.44 eV off against 0.38, though 70% of those measured at 0.2 eV or more had the right sign. The works were compared with those of 62 pairs, mostly from liquid drops on ceramics or glass and then raised by 28% (the median by which the solid metals' calculated surface energies exceed their liquids' measured surface tensions), and were 0.76 J/m² too high on average, most of all on nitrides, SiC and diamond, and their differences were worse than predicting none (1.04 against 0.54 J/m²). The dipole is unchecked. Where two metals' barriers were calculated to differ by 0.65 eV or more, the measured difference was typically a third of that, so a ranking of metals is the calculation's, and may not hold in real contacts. The 25 electron barriers that were calculated at 0.6 eV or less, with 1.5 eV or more for holes, were 0.5 eV too low on average. About a fifth of the library was added after this comparison: most of its magnets, ordered alloys and semimetals, every crystal of over 24 atoms, and those with Pr, Nd or a noble gas. Eleven electron barriers with those metals, seven of them Cr's, were then 0.77 eV off, or 0.43 without Cr on BN, which was 2.2 eV too low. Three more were stopped unfinished.", "properties": {"electron barrier": {"bar": "missed, with an error in a change of substrate of 0.63 eV, against a bar of 0.40 and 1.31 for predicting no change", "least_change_taken_as_resolved": "0.65 eV"}, "hole barrier": {"bar": "missed, with an error in a change of substrate of 0.80 eV, against a bar of 0.40 and 1.71 for predicting no change", "least_change_taken_as_resolved": "0.8 eV"}}, "failed": {"a barrier's change between two metals on one substrate": "an error of 0.44 eV, against a bar of 0.40 and 0.38 for predicting no change", "work of separation": "an error in a change of 1.04 J/m², against a bar of 0.45 and 0.54 for predicting no change"}}, "known_limit": "Against measurements of liquid metals on crystals with a gap, this method's works of separation did worse than predicting no change. They are those of ideal, clean faces, and can be many times the measured ones, above all on diamond, SiC and nitrides.", "warnings": ["Nothing tests whether the two crystals would react, or whether this interface could be grown. Other faces, endings or oxygen contents can give very different values."], "substrate": {"formula": "GaN", "space_group": "P6_3mc", "lattice_lengths_A": [3.182, 3.182, 5.183], "face": "(11-20)", "cells_in_the_ending": 1, "outer_planes_before_relaxing": "Ga₂N₂, Ga₂N₂ at 1.6 Å", "hse06_gap_eV": 3.2, "spin_orbit_coupling_included": true, "bare_ionisation_energy_eV": 6.62, "bare_electron_affinity_eV": 3.42}, "film": {"formula": "Ca", "space_group": "Fm-3m", "lattice_lengths_A": [5.555, 5.555, 5.555], "face": "(110)", "cells_in_the_ending": 1, "outer_planes_before_relaxing": "Ca, Ca at 2.0 Å", "bare_work_function_eV": 2.94}, "fit": "4 cells of Ca(110) on 3 of GaN(11-20), with [001] along [1-100], in 85.7 Å² and 168 atoms; the film is strained by −0.8% and −1.0% in the plane and +0.5% along its normal", "values": {"electron_barrier_eV": 0.99, "hole_barrier_eV": 2.21, "work_of_separation_J_per_m2": 2.04, "shortest_distance_across_A": 2.22, "interface_dipole_eV": -1.48}, "standard_errors": {}, "definitions": {"electron_barrier_eV": "The substrate's conduction edge less the Fermi level.", "hole_barrier_eV": "The Fermi level less the substrate's valence edge.", "work_of_separation_J_per_m2": "The energy to part the interface into two relaxed slabs, with the film still strained.", "shortest_distance_across_A": "The shortest distance between an atom of the substrate and one of the film.", "interface_dipole_eV": "How far joining raises the film's levels against the substrate's, from where a common vacuum level puts them."}, "search": ["the learned potential PET-MAD, with D3's dispersion, relaxed 32 placings, and has a work of separation of 2.03 J/m² for this one", "GaN ends, before relaxing and in one cell of its face, in Ga₂N₂, Ga₂N₂ at 1.6 Å"], "other_endings": [], "bonding": "shortest distance across 2.22 Å (Ca–N, the film's atom first); contacts within 1.17 times their covalent radii and 0.7 Å of both atoms' shortest: Ca–N 11.7 per nm² at 2.22–2.72 Å, Ca–Ga 16.3 per nm² at 2.67–3.13 Å", "structure": {"cell_A": [[0.0, 5.512, 0.0], [-15.548, 0.0, 0.0], [0.0, 0.0, 43.2]], "symbols": "Ga Ga N N Ga Ga N N Ga Ga N N Ga Ga N N Ga Ga N N Ga Ga N N Ga Ga N N Ga Ga N N Ga Ga N N Ga Ga N N Ga Ga N N Ga Ga N N Ga Ga N N Ga Ga N N Ga Ga N N Ga Ga N N Ga Ga N N Ga Ga N N Ga Ga N N Ga Ga N N Ga Ga N N Ga Ga N N Ga Ga N N Ga Ga N N Ga Ga N N Ga Ga N N Ga Ga N N Ga Ga N N Ga Ga N N Ga Ga N N Ga Ga N N Ga Ga N N Ga Ga N N Ga Ga N N Ga Ga N N Ga Ga N N Ca Ca Ca Ca Ca Ca Ca Ca Ca Ca Ca Ca Ca Ca Ca Ca Ca Ca Ca Ca Ca Ca Ca Ca", "substrate_atoms": 144, "positions_from_the_learned_potential_A": [[-5.31, 0.73, 7.67], [-7.9, 4.78, 7.67], [-7.12, 0.93, 7.44], [-9.71, 4.57, 7.45], [-5.18, 3.65, 8.99], [-7.77, 1.86, 8.99], [-7.13, 3.68, 9.03], [-9.72, 1.84, 9.03], [-5.19, 0.91, 10.65], [-7.78, 4.6, 10.65], [-7.14, 0.93, 10.62], [-9.73, 4.58, 10.62], [-5.18, 3.67, 12.22], [-7.77, 1.84, 12.22], [-7.14, 3.67, 12.22], [-9.73, 1.84, 12.22], [-5.18, 0.92, 13.81], [-7.77, 4.59, 13.81], [-7.14, 0.92, 13.81], [-9.73, 4.59, 13.81], [-5.18, 3.67, 15.4], [-7.77, 1.84, 15.4], [-7.14, 3.67, 15.4], [-9.73, 1.84, 15.4], [-5.18, 0.92, 16.99], [-7.77, 4.59, 16.99], [-7.14, 0.92, 16.99], [-9.73, 4.59, 16.99], [-5.18, 3.67, 18.58], [-7.77, 1.84, 18.58], [-7.14, 3.67, 18.58], [-9.73, 1.84, 18.58], [-5.19, 0.92, 20.14], [-7.77, 4.61, 20.16], [-7.14, 0.93, 20.18], [-9.72, 4.6, 20.17], [-5.17, 3.69, 21.76], [-7.79, 1.87, 21.75], [-7.13, 3.7, 21.76], [-9.74, 1.84, 21.78], [-5.21, 0.95, 23.26], [-7.72, 4.64, 23.33], [-7.15, 0.99, 23.36], [-9.69, 4.6, 23.36], [-5.19, 3.71, 25.02], [-7.68, 2.02, 25.0], [-7.17, 3.88, 25.04], [-9.71, 1.78, 25.02], [-0.13, 0.73, 7.67], [-2.72, 4.78, 7.67], [-1.93, 0.93, 7.44], [-4.52, 4.57, 7.45], [-0.0, 3.65, 8.99], [-2.59, 1.86, 8.99], [-1.95, 3.68, 9.03], [-4.54, 1.84, 9.03], [-0.01, 0.91, 10.65], [-2.6, 4.6, 10.65], [-1.96, 0.93, 10.62], [-4.55, 4.58, 10.62], [-0.0, 3.67, 12.22], [-2.59, 1.84, 12.22], [-1.95, 3.67, 12.22], [-4.54, 1.84, 12.22], [-0.0, 0.92, 13.81], [-2.59, 4.59, 13.81], [-1.95, 0.92, 13.81], [-4.54, 4.59, 13.81], [-0.0, 3.67, 15.4], [-2.59, 1.84, 15.4], [-1.95, 3.67, 15.4], [-4.54, 1.84, 15.4], [-0.0, 0.92, 16.99], [-2.59, 4.59, 16.99], [-1.95, 0.92, 16.99], [-4.54, 4.59, 16.99], [-0.0, 3.67, 18.58], [-2.59, 1.84, 18.58], [-1.95, 3.67, 18.58], [-4.54, 1.84, 18.58], [-15.54, 0.91, 20.16], [-2.6, 4.59, 20.16], [-1.94, 0.91, 20.17], [-4.55, 4.6, 20.17], [-0.02, 3.65, 21.75], [-2.59, 1.84, 21.73], [-1.97, 3.68, 21.78], [-4.54, 1.85, 21.71], [-15.5, 0.87, 23.32], [-2.61, 4.6, 23.38], [-1.92, 0.91, 23.36], [-4.56, 4.63, 23.37], [-15.45, 3.49, 25.0], [-2.69, 1.99, 24.78], [-1.93, 3.74, 25.02], [-4.56, 1.93, 24.76], [-10.49, 0.73, 7.67], [-13.08, 4.78, 7.67], [-12.3, 0.93, 7.44], [-14.89, 4.57, 7.45], [-10.37, 3.65, 8.99], [-12.96, 1.86, 8.99], [-12.32, 3.68, 9.03], [-14.91, 1.84, 9.03], [-10.37, 0.91, 10.65], [-12.96, 4.6, 10.65], [-12.33, 0.93, 10.62], [-14.92, 4.58, 10.62], [-10.37, 3.67, 12.22], [-12.96, 1.84, 12.22], [-12.32, 3.67, 12.22], [-14.91, 1.84, 12.22], [-10.37, 0.92, 13.81], [-12.96, 4.59, 13.81], [-12.32, 0.92, 13.81], [-14.91, 4.59, 13.81], [-10.37, 3.67, 15.4], [-12.96, 1.84, 15.4], [-12.32, 3.67, 15.4], [-14.91, 1.84, 15.4], [-10.37, 0.92, 16.99], [-12.96, 4.59, 16.99], [-12.32, 0.92, 16.99], [-14.91, 4.59, 16.99], [-10.37, 3.67, 18.58], [-12.96, 1.84, 18.58], [-12.32, 3.67, 18.58], [-14.91, 1.84, 18.58], [-10.37, 0.92, 20.17], [-12.96, 4.59, 20.14], [-12.32, 0.91, 20.17], [-14.92, 4.58, 20.18], [-10.36, 3.68, 21.73], [-12.94, 1.83, 21.76], [-12.31, 3.66, 21.71], [-14.9, 1.82, 21.76], [-10.38, 0.91, 23.38], [-12.98, 4.57, 23.26], [-12.34, 0.88, 23.37], [-14.93, 4.52, 23.36], [-10.47, 3.52, 24.78], [-12.96, 1.81, 25.02], [-12.34, 3.59, 24.75], [-14.95, 1.64, 25.04], [-2.78, 2.74, 35.76], [-0.83, 5.5, 33.85], [-2.77, 2.75, 31.91], [-0.84, 5.46, 29.95], [-2.88, 3.28, 27.4], [-0.98, 0.17, 26.04], [-6.67, 2.74, 35.76], [-4.72, 5.5, 33.85], [-6.65, 2.75, 31.91], [-4.71, 0.07, 30.04], [-6.83, 3.15, 27.69], [-5.1, 0.64, 26.48], [-10.55, 2.74, 35.76], [-8.6, 5.5, 33.85], [-10.54, 2.75, 31.91], [-8.62, 0.03, 29.95], [-10.66, 2.25, 27.42], [-8.77, 5.35, 26.05], [-14.44, 2.74, 35.76], [-12.49, 5.5, 33.85], [-14.43, 2.75, 31.91], [-12.48, 5.42, 30.03], [-14.61, 2.37, 27.72], [-12.89, 4.88, 26.47]], "relaxed_positions_A": [[-5.31, 0.73, 7.67], [-7.9, 4.78, 7.67], [-7.12, 0.93, 7.44], [-9.71, 4.57, 7.45], [-5.18, 3.65, 8.99], [-7.77, 1.86, 8.99], [-7.13, 3.68, 9.03], [-9.72, 1.84, 9.03], [-5.19, 0.91, 10.65], [-7.78, 4.6, 10.65], [-7.14, 0.93, 10.62], [-9.73, 4.58, 10.62], [-5.18, 3.67, 12.22], [-7.77, 1.84, 12.22], [-7.14, 3.67, 12.22], [-9.73, 1.84, 12.22], [-5.18, 0.92, 13.81], [-7.77, 4.59, 13.81], [-7.14, 0.92, 13.81], [-9.73, 4.59, 13.81], [-5.18, 3.67, 15.4], [-7.77, 1.84, 15.4], [-7.14, 3.67, 15.4], [-9.73, 1.84, 15.4], [-5.18, 0.92, 16.99], [-7.77, 4.59, 16.99], [-7.14, 0.92, 16.99], [-9.73, 4.59, 16.99], [-5.18, 3.67, 18.58], [-7.77, 1.84, 18.58], [-7.14, 3.67, 18.58], [-9.73, 1.84, 18.58], [-5.19, 0.92, 20.15], [-7.77, 4.61, 20.17], [-7.14, 0.93, 20.17], [-9.72, 4.6, 20.17], [-5.17, 3.68, 21.77], [-7.8, 1.86, 21.76], [-7.13, 3.69, 21.76], [-9.75, 1.84, 21.78], [-5.22, 0.94, 23.26], [-7.72, 4.63, 23.34], [-7.16, 0.98, 23.35], [-9.7, 4.59, 23.38], [-5.16, 3.73, 25.05], [-7.65, 2.02, 25.01], [-7.17, 3.89, 25.06], [-9.7, 1.77, 25.03], [-0.13, 0.73, 7.67], [-2.72, 4.78, 7.67], [-1.93, 0.93, 7.44], [-4.52, 4.57, 7.45], [-0.0, 3.65, 8.99], [-2.59, 1.86, 8.99], [-1.95, 3.68, 9.03], [-4.54, 1.84, 9.03], [-0.01, 0.91, 10.65], [-2.6, 4.6, 10.65], [-1.96, 0.93, 10.62], [-4.55, 4.58, 10.62], [-0.0, 3.67, 12.22], [-2.59, 1.84, 12.22], [-1.95, 3.67, 12.22], [-4.54, 1.84, 12.22], [-0.0, 0.92, 13.81], [-2.59, 4.59, 13.81], [-1.95, 0.92, 13.81], [-4.54, 4.59, 13.81], [-0.0, 3.67, 15.4], [-2.59, 1.84, 15.4], [-1.95, 3.67, 15.4], [-4.54, 1.84, 15.4], [-0.0, 0.92, 16.99], [-2.59, 4.59, 16.99], [-1.95, 0.92, 16.99], [-4.54, 4.59, 16.99], [-0.0, 3.67, 18.58], [-2.59, 1.84, 18.58], [-1.95, 3.67, 18.58], [-4.54, 1.84, 18.58], [-15.54, 0.91, 20.17], [-2.6, 4.59, 20.18], [-1.94, 0.91, 20.17], [-4.55, 4.6, 20.17], [-0.03, 3.65, 21.76], [-2.59, 1.83, 21.75], [-1.97, 3.68, 21.78], [-4.53, 1.85, 21.7], [-15.5, 0.88, 23.34], [-2.6, 4.6, 23.4], [-1.92, 0.92, 23.38], [-4.56, 4.63, 23.36], [-15.42, 3.49, 25.01], [-2.71, 1.99, 24.8], [-1.93, 3.75, 25.03], [-4.59, 1.93, 24.73], [-10.49, 0.73, 7.67], [-13.08, 4.78, 7.67], [-12.3, 0.93, 7.44], [-14.89, 4.57, 7.45], [-10.37, 3.65, 8.99], [-12.96, 1.86, 8.99], [-12.32, 3.68, 9.03], [-14.91, 1.84, 9.03], [-10.37, 0.91, 10.65], [-12.96, 4.6, 10.65], [-12.33, 0.93, 10.62], [-14.92, 4.58, 10.62], [-10.37, 3.67, 12.22], [-12.96, 1.84, 12.22], [-12.32, 3.67, 12.22], [-14.91, 1.84, 12.22], [-10.37, 0.92, 13.81], [-12.96, 4.59, 13.81], [-12.32, 0.92, 13.81], [-14.91, 4.59, 13.81], [-10.37, 3.67, 15.4], [-12.96, 1.84, 15.4], [-12.32, 3.67, 15.4], [-14.91, 1.84, 15.4], [-10.37, 0.92, 16.99], [-12.96, 4.59, 16.99], [-12.32, 0.92, 16.99], [-14.91, 4.59, 16.99], [-10.37, 3.67, 18.58], [-12.96, 1.84, 18.58], [-12.32, 3.67, 18.58], [-14.91, 1.84, 18.58], [-10.37, 0.92, 20.18], [-12.96, 4.59, 20.15], [-12.32, 0.91, 20.17], [-14.92, 4.58, 20.17], [-10.36, 3.68, 21.75], [-12.94, 1.83, 21.77], [-12.31, 3.66, 21.7], [-14.9, 1.82, 21.76], [-10.38, 0.91, 23.4], [-12.99, 4.58, 23.26], [-12.33, 0.88, 23.36], [-14.93, 4.53, 23.35], [-10.49, 3.52, 24.8], [-12.93, 1.79, 25.05], [-12.37, 3.58, 24.73], [-14.94, 1.62, 25.06], [-2.72, 2.75, 35.68], [-0.77, 5.5, 33.77], [-2.71, 2.75, 31.83], [-0.78, 5.45, 29.92], [-2.86, 3.29, 27.39], [-0.99, 0.17, 26.04], [-6.61, 2.75, 35.68], [-4.66, 5.5, 33.77], [-6.59, 2.75, 31.83], [-4.65, 0.07, 30.01], [-6.81, 3.18, 27.65], [-5.1, 0.67, 26.49], [-10.49, 2.75, 35.68], [-8.54, 5.5, 33.77], [-10.48, 2.75, 31.83], [-8.56, 0.05, 29.92], [-10.63, 2.22, 27.39], [-8.77, 5.35, 26.04], [-14.38, 2.75, 35.68], [-12.43, 5.5, 33.77], [-14.37, 2.75, 31.83], [-12.43, 5.43, 30.01], [-14.58, 2.34, 27.66], [-12.88, 4.84, 26.48]], "largest_force_eV_per_A": 0.049}, "run_times": ["structure search with the learned potential PET-MAD and D3 (168 atoms): 298 s on 16 vCPUs (Intel Xeon).", "r²SCAN+rVV10 potentials and edges of a bulk crystal in our DFT code (4 atoms): 6 s on 16 vCPUs (Intel Xeon).", "HSE06 band edges of a bulk crystal in our DFT code (4 atoms): 9 s on 16 vCPUs (Intel Xeon).", "r²SCAN+rVV10 relaxation of a slab in our DFT code, 2 runs (144 to 168 atoms): 195 to 692 s each on 16 vCPUs (AMD EPYC).", "r²SCAN+rVV10 single point of a slab in our DFT code, 2 runs (144 to 168 atoms): 114 to 492 s each on 16 vCPUs (AMD EPYC, Intel Xeon).", "r²SCAN+rVV10 relaxation of a slab in our DFT code (24 atoms): 51 s on 16 vCPUs (Intel Xeon).", "r²SCAN+rVV10 single point of a slab in our DFT code (24 atoms): 156 s on 16 vCPUs (Intel Xeon)."]}